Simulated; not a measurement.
{"film": "amorphous InGaZnO₄ of low density (5.24 g/cm³)", "defect": "an added H₂ molecule", "series": "H₂ molecules in amorphous InGaZnO₄ of low density (5.24 g/cm³), from site to site", "method": "Plane-wave PAW DFT in our DFT code, at the one k-point (¼, ¼, ¼) and at the film's own fixed lattice. r²SCAN found the structures, with the middle of a smooth cutoff at 330 eV in the searches and then at 540 eV. HSE06, DD-PBE0 and HISS are single points at those structures, at 510 eV. DD-PBE0 has 1/ε∞ = 0.307 of exact exchange, by the film's calculated ε∞, and HISS is a double range-separated hybrid. An even number of electrons was relaxed without spin, and then tested for a lower magnetic state in r²SCAN, but in the hybrids only at saddles with a narrow gap. \"HSE06, relaxed\" is no single point, but has each structure converged again in HSE06. At each charge DFT relaxed starting structures about the site, and for a full shell that stayed there a learned potential proposed more. The lowest form at the site was taken, which needn't be the lowest in the cell. Where hops were searched, it then settled, step by step, into any lower minimum that it reaches with its electrons kept, either over less than 0.2 eV or, if that minimum is no hop away, by a way no higher than its lowest hop. Values are for the settled form unless they say otherwise. Only intact H₂ was searched, and a split pair may lie lower. Its turning is treated as a harmonic vibration, which is crude in a wide void. A hop moves an O or H by over 1.5 Å to another site, or changes what an H is bonded to. It keeps any trapped electrons at every minimum and saddle on its way, and in r²SCAN has a barrier back of at least 0.15 eV. Its barrier is r²SCAN's highest saddle over the start, with no zero-point energy or correction for images. Where it has several, those within 0.1 eV of that one were tested too, and some lower ones, as where its prefactor is large. Its rate adds the waiting time over any of them that lengthens the wait by a quarter or more in some method. An untested one may still be the slowest. A rate is along that one way, and counts no time in any minimum but the start. A hop's end may fall further. A single hop may be undone, so these aren't the activation energies of diffusion. Climbing-image nudged elastic bands (NEBs) ran towards the likeliest neighbouring minima. A saddle was sought at each hump, and any that converged was relaxed down both sides, until saddles, or NEBs with no hump, joined the two ends, or a few rounds had run. The lowest hops found are given, with each sort of end in turn. Rates are from harmonic transition-state theory with quantum modes and no thermal expansion, times Skodje and Truhlar's tunnelling factor for a parabolic barrier. A prefactor is one saddle's rate divided by exp(−barrier/kT), so it includes the zero-point energy, which the barrier leaves out. Every method's rate has r²SCAN's prefactor, in which any other mode within 15 cm⁻¹ of zero counts as 15. The modes are the whole cell's, at the lower cutoff. Structures and charges are r²SCAN's. In, Ga and Zn count as bonded to O within 2.65, 2.35 and 2.5 Å, and to H within 2.45, 2.2 and 2.25. A bond to O is broken or made if it passes that by 0.15 Å on both sides. Coordinates are in Å from the O, the vacant site, the H or the middle of two H.", "film's_making": "The film is modelled by 8 cubic, periodic and stoichiometric cells of 168 atoms, with no surface and no hydrogen of their own. A learned potential cooled each from a melt, at 10 K/ps from 1,900 to 700 K, in a swollen box that it then released, which left it less dense, with wider voids. r²SCAN relaxed the cells to zero pressure, though a cube keeps a shear stress of about 1 GPa, and aged them: it put a vacancy (neutral, and +2) or a proton at each O, or a hydride beside each metal atom, relaxed, undid that and relaxed again, and kept any form that was over 0.04 eV lower with no O–O or metal–metal bond. A wider search can still find lower ones. A sputtered or ALD film isn't made so, and its structure may differ.", "known_errors": "At 34 sites r²SCAN's search was repeated with twice the effort and another seed. Of their 50 lowest barriers, 37 stayed within 0.05 eV. The rest moved by a median of 24%, and three several-fold, mostly as the defect began in another form. At the full cutoff and with opposite finite differences, 12 hops' r²SCAN prefactors moved by 0.08 of a decade (root mean square; 20%), but the harmonic approximation itself wasn't tested. Converged again in cells eight times as large, in r²SCAN at the lower cutoff, 61 barriers moved by 0.10 eV (root mean square; 12% of their mean), and most where the defect rearranges the film widely. Nine more had saddles whose filled level lay over r²SCAN's conduction edge or within 0.3 eV of it, and at least four of those ionised. Even with their electrons kept at the defect, the nine fell by 25% on average (17% in HSE06 at those structures), and two by over 75%. At the same structures, 31 r²SCAN barriers differed in VASP by 0.05 eV (root mean square; 6%). Against the RPA at the same structures, 36 barriers of defects with H were on average 12% lower in r²SCAN, and 7 to 8% in HSE06 and DD-PBE0, while HISS's scattered by 12%. For 24 of bare vacancies, the root mean square difference was 5% in HSE06 and DD-PBE0, 10% in r²SCAN and 14% in HISS.", "lab_check": "We found no measured barrier or rate that is known to be this defect's, so these values are unchecked. Models of films' anneals and transistors' drift that were built on like calculations have missed their tests against measurements.", "cell": {"atoms": "In24 Ga24 Zn24 O96", "side_Å": 13.43, "film's_density_g/cm³": 5.24}, "site": "cell 7, site 167, an O that was chosen beside its cell's widest void", "charges": [{"charge": "0", "start": {"hydrogen_is": "H₂", "hydrogen": [{"nearest_O_Å": 2.799, "other_H_Å": 0.746, "Bader_charge_e": -0.01}, {"nearest_O_Å": 2.681, "other_H_Å": 0.746, "Bader_charge_e": 0.0}]}, "search": "132 relaxations at neighbouring places, 102 NEBs and 105 saddles", "hops": [{"hop": "H₂ moves to another place", "saddles_on_the_way": 3, "at_the_highest": "a rearrangement on the way", "H_moves_Å": [3.8, 2.86], "film's_change": {"furthest_move": "Zn by 1.62 Å", "move_over_0.5_Å": "4 Zn, 7 O and 3 In", "bonds_broken": "2 In–O and 3 Zn–O", "bonds_made": "3 In–O and 5 Zn–O"}, "saddle": {"its_unstable_mode_moves_most": "Zn", "hydrogen": [{"nearest_O_Å": 2.749, "other_H_Å": 0.747, "Bader_charge_e": 0.0}, {"nearest_O_Å": 2.912, "other_H_Å": 0.747, "Bader_charge_e": 0.0}], "moving_O's_metals": "In at 1.98 Å (4 O), In at 2.09 Å (5 O), Zn at 2.21 Å (5 O)", "atoms_within_3.5_Å_of_the_moving_O_xyz": "O 0.00 0.00 0.00; In -0.34 1.40 -1.37; In -0.92 -0.97 1.61; Zn 2.02 -0.78 0.44; O 0.87 -2.10 1.22; Zn -2.02 -1.33 -1.35; O -2.31 -1.98 0.38; O 2.64 0.85 1.35; O -2.39 0.65 -1.85; O 0.78 0.65 -2.98; O -2.03 0.32 2.75", "imaginary_wavenumber_cm⁻¹": 92}, "end": {"hydrogen_is": "H₂", "hydrogen": [{"nearest_O_Å": 2.785, "other_H_Å": 0.747, "Bader_charge_e": -0.01}, {"nearest_O_Å": 2.903, "other_H_Å": 0.747, "Bader_charge_e": 0.0}]}, "end_over_the_start_eV": {"r²SCAN": 0.17, "HSE06": 0.19, "DD-PBE0": 0.22, "HISS": 0.25}, "barrier_eV": {"r²SCAN": 0.41, "HSE06": 0.38, "DD-PBE0": 0.38, "HISS": 0.36, "HSE06, relaxed": 0.39}, "barrier's_range_across_methods": {"eV": 0.05, "percent_of_their_mean": 14}, "zero-point_change_eV": -0.01, "rates": {"100 °C": {"prefactor_THz": 3.4, "log10_of_the_rate_per_second": {"r²SCAN": 7.0, "HSE06": 7.5, "DD-PBE0": 7.4, "HISS": 7.7, "HSE06, relaxed": 7.3}, "range_in_decades": 0.7, "H's_rate_over_D's": 1.0}, "250 °C": {"prefactor_THz": 3.5, "log10_of_the_rate_per_second": {"r²SCAN": 8.6, "HSE06": 8.9, "DD-PBE0": 8.9, "HISS": 9.1, "HSE06, relaxed": 8.8}, "range_in_decades": 0.5, "H's_rate_over_D's": 1.0}, "400 °C": {"prefactor_THz": 3.6, "log10_of_the_rate_per_second": {"r²SCAN": 9.5, "HSE06": 9.7, "DD-PBE0": 9.7, "HISS": 9.9, "HSE06, relaxed": 9.7}, "range_in_decades": 0.4, "H's_rate_over_D's": 1.0}}, "notes": ["At the end, relaxing in HSE06 led to another structure, with a move of 0.8 Å, so that has no value."]}, {"hop": "from H₂ to one H on metal and a hydroxyl", "saddles_on_the_way": 3, "H_moves_Å": [3.42, 4.47], "film's_change": {"furthest_move": "O by 0.68 Å", "move_over_0.5_Å": "1 O and 1 Zn"}, "saddle": {"its_unstable_mode_moves_most": "H", "hydrogen": [{"nearest_O_Å": 2.254, "its_metals": "Zn at 1.77 Å (3 O)", "other_H_Å": 0.954, "Bader_charge_e": -0.37}, {"nearest_O_Å": 1.313, "next_O_Å": 2.94, "between_those_O_Å": 3.21, "nearest_O's_metals": "In at 2.13 Å (4 O), In at 2.28 Å (6 O), In at 2.30 Å (5 O)", "other_H_Å": 0.954, "Bader_charge_e": 0.37}], "atoms_within_3.5_Å_of_the_moving_H_xyz": "H 0.00 0.00 0.00; H 0.29 -0.70 0.59; O -0.20 1.11 -0.67; Zn 0.99 -0.41 2.18; In -0.91 2.01 1.13; In 2.04 0.97 -1.07; O -2.24 0.70 1.78; O 2.82 0.75 0.88; O 0.74 1.63 2.48; O 2.36 -1.06 -1.73; O -2.50 -1.55 -1.05; Zn -3.07 -0.61 0.51; Zn -2.21 -0.41 -2.52; O 1.20 1.02 -3.07; In -0.56 2.07 -2.72", "imaginary_wavenumber_cm⁻¹": 801}, "end": {"hydrogen_is": "one H on metal and a hydroxyl", "hydrogen": [{"nearest_O_Å": 2.574, "its_metals": "Zn at 1.64 Å (3 O), In at 2.08 Å (5 O)", "other_H_Å": 2.275, "Bader_charge_e": -0.45}, {"nearest_O_Å": 0.969, "next_O_Å": 2.53, "between_those_O_Å": 3.44, "nearest_O's_metals": "In at 2.18 Å (4 O), In at 2.22 Å (5 O)", "other_H_Å": 2.275, "Bader_charge_e": 0.57}]}, "end_over_the_start_eV": {"r²SCAN": -0.03, "HSE06": -0.02, "DD-PBE0": -0.03, "HISS": -0.02, "HSE06, relaxed": -0.02}, "barrier_eV": {"r²SCAN": 0.54, "HSE06": 0.6, "DD-PBE0": 0.62, "HISS": 0.67, "HSE06, relaxed": 0.61}, "barrier's_range_across_methods": {"eV": 0.14, "percent_of_their_mean": 23}, "zero-point_change_eV": 0.02, "rates": {"100 °C": {"prefactor_THz": 0.2, "log10_of_the_rate_per_second": {"r²SCAN": 4.1, "HSE06": 3.2, "DD-PBE0": 3.0, "HISS": 2.2, "HSE06, relaxed": 3.1}, "range_in_decades": 1.9, "H's_rate_over_D's": 2.4}, "250 °C": {"prefactor_THz": 0.11, "log10_of_the_rate_per_second": {"r²SCAN": 5.9, "HSE06": 5.2, "DD-PBE0": 5.1, "HISS": 4.5, "HSE06, relaxed": 5.2}, "range_in_decades": 1.3, "H's_rate_over_D's": 2.2}, "400 °C": {"prefactor_THz": 0.072, "log10_of_the_rate_per_second": {"r²SCAN": 6.8, "HSE06": 6.4, "DD-PBE0": 6.2, "HISS": 5.8, "HSE06, relaxed": 6.3}, "range_in_decades": 1.0, "H's_rate_over_D's": 2.1}}}, {"hop": "from H₂ to one H on metal and a hydroxyl", "saddles_on_the_way": 2, "H_moves_Å": [3.57, 6.03], "film's_change": {"furthest_move": "Zn by 0.99 Å", "move_over_0.5_Å": "4 Zn and 1 O", "bonds_broken": "2 Zn–O", "bonds_made": "3 Zn–O"}, "saddle": {"its_unstable_mode_moves_most": "H", "hydrogen": [{"nearest_O_Å": 2.271, "its_metals": "Zn at 1.73 Å (3 O)", "other_H_Å": 0.971, "Bader_charge_e": -0.37}, {"nearest_O_Å": 1.304, "next_O_Å": 2.51, "between_those_O_Å": 2.81, "nearest_O's_metals": "In at 2.03 Å (4 O), Zn at 2.05 Å (4 O), In at 2.17 Å (5 O)", "its_metals": "Zn at 2.06 Å (3 O), In at 2.42 Å (4 O)", "other_H_Å": 0.971, "Bader_charge_e": 0.38}], "atoms_within_3.5_Å_of_the_moving_H_xyz": "H 0.00 0.00 0.00; H 0.84 -0.40 -0.29; O -1.07 0.68 0.31; Zn 1.72 0.10 1.12; In -0.21 2.38 -0.40; O 0.42 -0.38 2.45; Zn -2.53 -0.29 -0.74; O 0.29 1.56 -2.27; O 1.39 2.14 1.10; In -1.65 -0.06 2.26; O -1.81 -1.10 -2.30; O -2.88 -1.17 0.95; Zn -0.96 0.21 -3.35", "imaginary_wavenumber_cm⁻¹": 808}, "end": {"hydrogen_is": "one H on metal and a hydroxyl", "hydrogen": [{"nearest_O_Å": 2.508, "its_metals": "Zn at 1.65 Å (3 O), In at 2.14 Å (5 O)", "other_H_Å": 3.911, "Bader_charge_e": -0.45}, {"nearest_O_Å": 0.991, "next_O_Å": 1.65, "between_those_O_Å": 2.64, "nearest_O's_metals": "In at 2.05 Å (4 O), In at 2.12 Å (5 O)", "other_H_Å": 3.911, "Bader_charge_e": 0.62}]}, "end_over_the_start_eV": {"r²SCAN": -0.25, "HSE06": -0.33, "DD-PBE0": -0.37, "HISS": -0.39, "HSE06, relaxed": -0.32}, "barrier_eV": {"r²SCAN": 0.58, "HSE06": 0.64, "DD-PBE0": 0.66, "HISS": 0.74, "HSE06, relaxed": 0.64}, "barrier's_range_across_methods": {"eV": 0.16, "percent_of_their_mean": 24}, "zero-point_change_eV": 0.03, "rates": {"100 °C": {"prefactor_THz": 0.19, "log10_of_the_rate_per_second": {"r²SCAN": 3.4, "HSE06": 2.7, "DD-PBE0": 2.4, "HISS": 1.3, "HSE06, relaxed": 2.7}, "range_in_decades": 2.1, "H's_rate_over_D's": 2.2}, "250 °C": {"prefactor_THz": 0.11, "log10_of_the_rate_per_second": {"r²SCAN": 5.4, "HSE06": 4.9, "DD-PBE0": 4.7, "HISS": 3.9, "HSE06, relaxed": 4.9}, "range_in_decades": 1.5, "H's_rate_over_D's": 2.1}, "400 °C": {"prefactor_THz": 0.077, "log10_of_the_rate_per_second": {"r²SCAN": 6.5, "HSE06": 6.1, "DD-PBE0": 6.0, "HISS": 5.3, "HSE06, relaxed": 6.1}, "range_in_decades": 1.2, "H's_rate_over_D's": 2.0}}}], "notes": ["It also shifts to and from a neighbouring place, over less than 0.2 eV and with too low a barrier back to count as a hop."]}], "note_on_the_runs": "A run of rough relaxations has up to four, with the time of all and the steps of the longest.", "run_times": ["rough r²SCAN relaxations of a search, in our DFT code, 36 runs (170 atoms): 117 to 713 s each on 8 vCPUs (AMD EPYC).", "rough r²SCAN bands, with their saddles and descents, in our DFT code, 102 runs (170 atoms): 135 to 3,545 s each on 8 vCPUs (AMD EPYC).", "r²SCAN saddle search and single point, in our DFT code, 3 runs (170 atoms): 348 to 409 s each on 8 vCPUs (AMD EPYC).", "single points in HSE06, DD-PBE0, HISS, with the search for lower states, in our DFT code, 6 runs (170 atoms): 38 to 48 s each on one H200.", "HSE06 saddle search and single point, in our DFT code, 3 runs (170 atoms): 28 to 41 s each on one H200.", "r²SCAN relaxation and single point, in our DFT code, 3 runs (170 atoms): 253 to 400 s each on 8 vCPUs (AMD EPYC).", "HSE06 relaxation and single point, in our DFT code, 3 runs (170 atoms): 25 to 31 s each on one H200.", "the whole cell's rough r²SCAN force constants, by finite differences, in our DFT code, 4 runs (170 atoms): 160 to 178 s each on one H200.", "the whole cell's rough r²SCAN force constants, by finite differences, in our DFT code (170 atoms): 182 s on one H100.", "single points in r²SCAN, HSE06, DD-PBE0, HISS, with the search for lower states, in our DFT code, 2 runs (170 atoms): 48 to 52 s each on one H100."]}